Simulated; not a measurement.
{"reaction": "WCl2F4 + HCl → WCl3F3 + HF", "what": "Protolysis in the gas: the Cl of HCl takes the place of F on W, and that leaves with its H.", "about": "One reaction of two uncharged molecules in the gas. The first is a precursor for atomic layer or chemical vapour deposition, a fragment of one or the product of its earlier exchanges, and the other a co-reactant, etchant, by-product or radical that it may meet. Such reactions run where doses overlap, and are only analogues of those on a surface. The reaction was listed by rule, so the same pair may react faster in another way, and its molecules may never have been made. Each is taken as a monomer, though some, such as BH3 and many of Al's, dimerise. Formulas show which atoms are joined, and no multiple bonds.", "method": {"program": "PySCF 2.15.1, in Gaussian basis sets with density fitting. Elements beyond Kr have scalar-relativistic core potentials, and lighter ones no relativity.", "search": "The learned potential OrbMol-v2 searched each molecule's shapes, conformers and spins. It sought the path from random guesses with the bonds half made, and by drawing the free molecules together, and followed each saddle down on both sides. Isomers of one complex are taken to interconvert freely.", "structures": "The lowest few forms of each molecule and the lowest path's saddles were relaxed in ωB97X-D3(BJ), in def2-TZVP with def2-SVP on C and H. So were that path's intermediates, and the reactants' complex and the deepest one where the potential binds them by over 34 kJ/mol, in one whole spin. That functional also gave the harmonic vibrations (by finite differences), the dipoles, the Mayer bond orders and the Hirshfeld charges, whose free atoms are spherical, spin-restricted Hartree–Fock ones.", "energies": "Single points on those structures in def2-TZVPD, with no counterpoise correction. ωB97M-V is the main method, and each molecule has the spin that is lowest in it. Open shells are unrestricted, and so is a singlet saddle, pair's complex or molecule with a partly filled d shell, where ωB97X-D3(BJ) finds that lower. Those states were tested for stability only in that functional, from which the others start. The d⁰ molecules of Cr, Ru and Os were tested too, unless a doubt says otherwise, but are taken as open shells only where all four functionals prefer that by 8 kJ/mol or more, since exact exchange favours it. Other singlet molecules are restricted and untested. r²SCAN has no exact exchange, and usually puts barriers too low. Spin–orbit coupling is left out, but for the levels of free O, OH and halogen atoms, which are from separate first-order PBE0 runs in our DFT code.", "CCSD(T)": "On restricted Hartree–Fock orbitals with a frozen core, in def2-TZVPP, plus MP2's change on going to def2-QZVPP. It isn't extrapolated to a complete basis. Transition metals' outer s and p shells, and the d shells of Ga to Br and In to I, are correlated in these valence bases with no counterpoise correction, which overbinds their saddles and complexes (by up to 26 kJ/mol, or 39%, in a few tests in MP2).", "thermal_terms": "Ideal gases at 1 bar, of rigid rotors with unscaled harmonic vibrations, each in one conformer. The entropy of modes under about 100 cm⁻¹ is damped by Grimme's formula. All the methods share these terms.", "rates": "Transition-state theory from the free reactants over each saddle, with Eckart's tunnelling. That is in series with their meeting, as hard spheres 5 Å across, and with the products' parting, by detailed balance with such a meeting (or for a single product, with its falling apart at kT/h). They're forward rates, in the limit of high pressure, with any complex in a steady state. An error of 10 kJ/mol changes one eightfold at 300 °C. The shared entropies' error can be tenfold too, and isn't in the spread."}, "known_errors": ["Against measurements on small molecules, ωB97M-V missed three of our five marks. Its reaction enthalpies are off by 7 kJ/mol on average (8%) in 27 cases with no transition metal, which passed, and by 20 (24%) in 14 with one, which missed. Its 16 rates of abstraction are off threefold on average, which passed. Its 12 other rates are off twentyfold, and their changes between like cases by 106%, which missed. The worst are its only two of transition metals: Ti(NMe2)4 with NH3 is ten million times too slow, for no known reason, and Fe(CO)4 with H2, which changes spin, 20,000 times too fast. Its 20 activation energies are off by 7 kJ/mol (42%), which missed. In that order CCSD(T), which lacks that Ti case, is off by 6%, 16%, elevenfold, eightfold and 21%. Four more cases have no calculated rate. Nearly all the rates are of silanes and germanes, and none is of Mo, W, Ru, Rh or Ir, nor of an exchange between centres, a silylation, an addition to an oxo or a transfer of O.", "In 47 random cases with a rate, most of them small, a separate search from other random starts gave one over ten times higher in 1 (2%), by 300,000 times, and over ten times lower in 2.", "DFT refines only the potential's lowest saddle for a stage, unless that fails. "], "molecules": {"WCl2F4": {"spin": "singlet", "reacting_bonds": ["W–F 1.84 Å, order 1.09"], "charges_e": ["W +0.84"], "dipole_D": 0.0, "symmetry_number": 8}, "HCl": {"spin": "singlet", "reacting_bonds": ["H–Cl 1.28 Å, order 0.99"], "dipole_D": 1.26, "symmetry_number": 1}, "WCl3F3": {"spin": "singlet", "reacting_bonds": ["W–Cl 2.26 Å, order 1.23"], "charges_e": ["W +0.76"], "dipole_D": 0.74, "symmetry_number": 2}, "HF": {"spin": "singlet", "reacting_bonds": ["H–F 0.93 Å, order 0.97"], "dipole_D": 1.9, "symmetry_number": 1}}, "reaction_enthalpy_at_298_K_kJ_mol": {"ωB97M-V": 41.9, "PW6B95-D3(BJ)": 31.5, "PBE0-D3(BJ)": 29.7, "r²SCAN-D4": 39.5, "CCSD(T)": 32.0, "range": "12.2 kJ/mol, 35% of their mean size", "signs": "agree"}, "of_which_zero_point_kJ_mol": 3.7, "reaction_entropy_at_298_K_J_mol_K": 9.0, "ωB97M-V_reaction_free_energy_at_1_bar_kJ_mol": {"100 °C": 38.6, "200 °C": 37.8, "300 °C": 36.9, "400 °C": 36.1}, "paths": [{"whole_spin": "singlet", "tries": 192, "path": "The lowest found. A lower one may exist.", "stages": [{"saddle_between": "the reactants' complex and the products' complex, by descents in DFT", "imaginary_mode_cm-1": "488i", "enthalpy_over_the_free_reactants_at_298_K_kJ_mol": {"ωB97M-V": 100.9, "PW6B95-D3(BJ)": 96.2, "PBE0-D3(BJ)": 93.7, "r²SCAN-D4": 87.1, "CCSD(T)": 101.2, "range": "14.1 kJ/mol, 15% of their mean size", "signs": "agree"}, "of_which_zero_point_kJ_mol": 2.1, "entropy_at_298_K_J_mol_K": -143.1, "parting": ["W–F 2.09 Å, order 0.57", "H–Cl 1.46 Å, order 0.60"], "forming": ["W–Cl 2.69 Å, order 0.55", "H–F 1.22 Å, order 0.34"], "charge_on_the_first_reactants_atoms_e": -0.02, "structure_Å": "W 0.00 0.00 0.00; Cl -0.75 1.89 -0.97; Cl 0.90 -2.03 0.34; F 1.55 0.18 -1.40; F 1.40 0.87 0.83; F -1.70 -0.72 -0.03; F -0.62 0.30 1.71; Cl -0.43 -1.00 -2.46; H 0.88 -0.38 -2.25"}]}], "rates": {"°C": [100, 200, 300, 400], "log10_rate_constant_cm3_per_molecule_and_s": {"ωB97M-V": [-28.0, -24.8, -22.8, -21.3], "PW6B95-D3(BJ)": [-27.3, -24.3, -22.3, -20.9], "PBE0-D3(BJ)": [-27.0, -24.0, -22.1, -20.7], "r²SCAN-D4": [-26.0, -23.3, -21.5, -20.2], "CCSD(T)": [-28.0, -24.9, -22.8, -21.3], "range": [2.0, 1.6, 1.3, 1.1]}, "ωB97M-V_log10_chance_per_collision": [-18.6, -15.5, -13.5, -12.0], "ωB97M-V_limited_at_300_°C_by": "a saddle", "ωB97M-V_tunnelling_factor_at_the_highest_saddle": [1.2, 1.1, 1.1, 1.0]}, "run_times": ["search over shapes, conformers and spins, with the learned potential OrbMol-v2, 4 runs (2 to 7 atoms): 10 to 22 s each on 4 vCPUs (AMD EPYC).", "ωB97X-D3(BJ) relaxations and vibrations, and single points in four functionals, in PySCF, 2 runs (7 atoms): 565 to 659 s each on 8 vCPUs (AMD EPYC).", "ωB97X-D3(BJ) relaxations and vibrations, and single points in four functionals, in PySCF, 2 runs (2 atoms): 8 to 10 s each on 4 vCPUs (AMD EPYC).", "search for a reaction's path, with the learned potential OrbMol-v2, 2 runs (9 atoms): 200 to 205 s each on 16 vCPUs (AMD EPYC, Intel Xeon).", "ωB97X-D3(BJ) saddle search and vibrations, and single points in four functionals, in PySCF (9 atoms): 2,438 s on 8 vCPUs (AMD EPYC).", "CCSD(T) in a triple-zeta basis, and MP2 in that and a quadruple-zeta one, in PySCF, 3 runs (7 to 9 atoms): 1,481 to 3,934 s each on 16 vCPUs (AMD EPYC, Intel Xeon).", "CCSD(T) in a triple-zeta basis, and MP2 in that and a quadruple-zeta one, in PySCF, 2 runs (2 atoms): 4 s each on 4 vCPUs (AMD EPYC)."]}